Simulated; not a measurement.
{"material": "P-3m1 HfSe₂(0001) on F-43m CdTe(110)", "family": "junctions of semiconductors and insulators", "design": {"substrate": "CdTe", "film": "HfSe2", "fit": 1}, "method": "One abrupt interface between two stoichiometric slabs in vacuum, at 0 K, with the film strained to the substrate. Indices are on the axes of each space group's standard setting. Each crystal was relaxed beforehand in r²SCAN+rVV10 in VASP. The learned potential PET-MAD ranked its faces and endings, and with D3 chose the arrangement, and but for magnetic metals and some other magnets set the film's thinning and inner displacements and each slab's far face, which DFT holds as they are. r²SCAN+rVV10 in our DFT code (PAW, 480 eV, dipole correction) relaxed up to 6 Å on each side of the interface, and the same atoms of each slab alone, for up to three pairs of endings. The values are those of the pair with the highest work of separation less the cost of its two cuts, which is the potential's less what the bare slabs gain in DFT. Band edges are those of the unstrained bulk crystals in HSE06, plus any spin–orbit shift from r²SCAN in VASP, lined up by the atoms' potentials in each slab's middle, and followed to the interface along any field there.", "check_against_measurements": {"summary": "The valence offsets were compared with published measurements on 103 pairs, whatever face was measured, and the conduction offsets on 40, many of them derived from measured gaps. They were 0.91 and 0.93 eV off (root mean square). Half of the valence offsets were within 0.38 eV, but 19 missed by over 1 eV, and the worst by 3.9 eV. Sorted afterwards, those with a face that is said to be made neutral by a partly filled plane, or with a warning of a field, did no better than predicting no change, and those with a gap of over 6 eV were about 1.2 eV off. The work and the dipole are unchecked. About a fifth of the library was added after this comparison: most of its magnets, ordered alloys and semimetals, every crystal of over 24 atoms, and those with Pr, Nd or a noble gas.", "properties": {"valence offset": {"bar": "missed, with a mean error in a change of 0.92 eV, against a bar of 0.35 and 1.76 for predicting no change", "least_change_taken_as_resolved": "0.95 eV"}, "conduction offset": {"bar": "missed, with a mean error in a change of 0.70 eV, against a bar of 0.35 and 1.42 for predicting no change", "least_change_taken_as_resolved": "0.95 eV"}}}, "known_limit": "Our DFT code often warns that a k-mesh, which is shifted off Γ, lacks the crystal's symmetry. For 107 bulk crystals with that warning, the HSE06 gaps were within 0.1 eV of VASP's. Its effect on the slabs is untested.", "warnings": ["Nothing tests how far the two crystals would react in time, or whether this interface could be grown. Other faces, endings or oxygen contents can give very different values."], "substrate": {"formula": "CdTe", "space_group": "F-43m", "lattice_lengths_A": [6.527, 6.527, 6.527], "face": "(110)", "cells_in_the_ending": 1, "outer_planes_before_relaxing": "CdTe, CdTe at 2.3 Å", "on_the_relaxed_bare_face": "each element's outermost atom lies at a depth of 0.0 Å for Te and 0.8 Å for Cd", "hse06_gap_eV": 1.29, "r2scan_rvv10_gap_without_spin_orbit_coupling_eV": 1.17, "spin_orbit_coupling_included": true, "bare_ionisation_energy_eV": 5.45, "bare_electron_affinity_eV": 4.16}, "film": {"formula": "HfSe2", "space_group": "P-3m1", "lattice_lengths_A": [3.755, 3.755, 6.19], "face": "(0001)", "cells_in_the_ending": 1, "outer_planes_before_relaxing": "Se, Hf at 1.6 Å", "on_the_relaxed_bare_face": "each element's outermost atom lies at a depth of 0.0 Å for Se and 1.6 Å for Hf", "note": "The lattice lengths are the unstrained crystal's, and the bare levels the strained film's.", "hse06_gap_eV": 1.0, "r2scan_rvv10_gap_without_spin_orbit_coupling_eV": 0.78, "spin_orbit_coupling_included": true, "bare_ionisation_energy_eV": 5.84, "bare_electron_affinity_eV": 4.85}, "fit": "10 cells of HfSe₂(0001) on 4 of CdTe(110), with [1-100] along [001], in 120.5 Å² and 200 atoms; the film is strained by +0.4% and −1.7% in the plane and +1.0% along its normal", "values": {"valence_offset_eV": -0.34, "conduction_offset_eV": -0.64, "work_of_separation_J_per_m2": 0.19, "shortest_distance_across_A": 3.64, "interface_dipole_eV": 0.05, "alignment": "staggered (type II), with the lower conduction edge in HfSe₂ and the higher valence edge in CdTe"}, "standard_errors": {}, "definitions": {"valence_offset_eV": "The film's valence edge less the substrate's.", "conduction_offset_eV": "The film's conduction edge less the substrate's.", "work_of_separation_J_per_m2": "The energy to part the interface into two relaxed slabs, with the film still strained.", "shortest_distance_across_A": "The shortest distance between an atom of the substrate and one of the film.", "interface_dipole_eV": "How far joining raises the film's levels against the substrate's, from where a common vacuum level puts them."}, "search": ["the learned potential PET-MAD, with D3's dispersion, relaxed 32 placings, and has a work of separation of 0.21 J/m² for this one", "CdTe ends, before relaxing and in one cell of its face, in CdTe, CdTe at 2.3 Å", "HfSe₂ ends, before relaxing and in one cell of its face, in Se, Hf at 1.6 Å"], "other_endings": [], "bonding": "shortest distance across 3.64 Å (Se–Te, the film's atom first); contacts within 1.17 times their covalent radii and 0.7 Å of both atoms' shortest: none", "structure": {"cell_A": [[0.0, 6.527, 0.0], [-18.461, 0.0, 0.0], [0.0, 0.0, 60.48]], "symbols": "Cd Te Cd Te Cd Te Cd Te Cd Te Cd Te Cd Te Cd Te Cd Te Cd Te Cd Te Cd Te Cd Te Cd Te Cd Te Cd Te Cd Te Cd Te Cd Te Cd Te Cd Te Cd Te Cd Te Cd Te Cd Te Cd Te Cd Te Cd Te Cd Te Cd Te Cd Te Cd Te Cd Te Cd Te Cd Te Cd Te Cd Te Cd Te Cd Te Cd Te Se Hf Se Se Hf Se Se Hf Se Se Hf Se Se Hf Se Se Hf Se Se Hf Se Se Hf Se Se Hf Se Se Hf Se Se Hf Se Se Hf Se Se Hf Se Se Hf Se Se Hf Se Se Hf Se Se Hf Se Se Hf Se Se Hf Se Se Hf Se Se Hf Se Se Hf Se Se Hf Se Se Hf Se Se Hf Se Se Hf Se Se Hf Se Se Hf Se Se Hf Se Se Hf Se Se Hf Se Se Hf Se Se Hf Se Se Hf Se Se Hf Se Se Hf Se Se Hf Se Se Hf Se Se Hf Se Se Hf Se", "substrate_atoms": 80, "positions_from_the_learned_potential_A": [[-11.54, 3.73, 7.96], [-13.85, 5.04, 7.16], [-13.85, 6.46, 9.58], [-11.54, 1.58, 9.7], [-11.54, 3.26, 11.97], [-13.85, 4.9, 11.97], [-13.85, 6.53, 14.27], [-11.54, 1.63, 14.27], [-11.54, 3.26, 16.58], [-13.85, 4.9, 16.58], [-13.85, 0.0, 18.89], [-11.54, 1.63, 18.89], [-11.54, 3.26, 21.2], [-13.85, 4.9, 21.2], [-13.85, 0.0, 23.5], [-11.54, 1.63, 23.5], [-11.54, 3.21, 25.88], [-13.85, 4.86, 25.77], [-13.84, 0.44, 27.58], [-11.54, 1.8, 28.27], [-6.93, 3.73, 7.96], [-9.23, 5.04, 7.16], [-9.23, 6.46, 9.58], [-6.93, 1.58, 9.7], [-6.92, 3.26, 11.97], [-9.23, 4.9, 11.97], [-9.23, 6.53, 14.27], [-6.92, 1.63, 14.27], [-6.92, 3.26, 16.58], [-9.23, 4.9, 16.58], [-9.23, 0.0, 18.89], [-6.92, 1.63, 18.89], [-6.92, 3.26, 21.2], [-9.23, 4.9, 21.2], [-9.23, 0.0, 23.5], [-6.92, 1.63, 23.5], [-6.91, 3.2, 25.89], [-9.23, 4.85, 25.77], [-9.24, 0.43, 27.58], [-6.93, 1.77, 28.28], [-2.31, 3.73, 7.96], [-4.62, 5.04, 7.16], [-4.62, 6.46, 9.58], [-2.31, 1.58, 9.7], [-2.31, 3.26, 11.97], [-4.62, 4.9, 11.97], [-4.62, 6.53, 14.27], [-2.31, 1.63, 14.27], [-2.31, 3.26, 16.58], [-4.62, 4.9, 16.58], [-4.62, 0.0, 18.89], [-2.31, 1.63, 18.89], [-2.31, 3.26, 21.2], [-4.62, 4.9, 21.2], [-4.62, 0.0, 23.5], [-2.31, 1.63, 23.5], [-2.31, 3.2, 25.89], [-4.61, 4.86, 25.78], [-4.62, 0.42, 27.61], [-2.31, 1.76, 28.27], [-16.16, 3.73, 7.96], [-0.0, 5.04, 7.16], [-0.0, 6.46, 9.58], [-16.16, 1.58, 9.7], [-16.15, 3.26, 11.97], [0.0, 4.9, 11.97], [-18.46, 6.53, 14.27], [-16.15, 1.63, 14.27], [-16.15, 3.26, 16.58], [-18.46, 4.9, 16.58], [0.0, 0.0, 18.89], [-16.15, 1.63, 18.89], [-16.15, 3.26, 21.2], [0.0, 4.9, 21.2], [0.0, 0.0, 23.5], [-16.15, 1.63, 23.5], [-16.16, 3.2, 25.89], [-0.0, 4.86, 25.78], [-18.45, 0.42, 27.61], [-16.15, 1.77, 28.28], [-15.25, 4.51, 53.32], [-13.41, 5.62, 51.76], [-13.41, 3.45, 50.2], [-15.25, 4.54, 47.11], [-13.4, 5.64, 45.54], [-13.4, 3.47, 43.97], [-15.25, 4.54, 40.86], [-13.4, 5.64, 39.29], [-13.4, 3.47, 37.72], [-15.26, 4.55, 34.63], [-13.4, 5.63, 33.09], [-13.4, 3.48, 31.5], [-0.48, 4.51, 53.32], [-17.1, 5.62, 51.76], [-17.1, 3.45, 50.2], [-0.48, 4.54, 47.11], [-17.09, 5.64, 45.54], [-17.09, 3.47, 43.97], [-0.48, 4.54, 40.86], [-17.09, 5.64, 39.29], [-17.09, 3.47, 37.72], [-0.49, 4.57, 34.61], [-17.09, 5.65, 33.06], [-17.09, 3.49, 31.5], [-17.09, 1.25, 53.32], [-15.25, 2.36, 51.76], [-15.25, 0.18, 50.2], [-17.09, 1.27, 47.11], [-15.25, 2.37, 45.54], [-15.25, 0.21, 43.97], [-17.09, 1.27, 40.86], [-15.25, 2.37, 39.29], [-15.25, 0.21, 37.72], [-17.1, 1.29, 34.62], [-15.25, 2.39, 33.07], [-15.23, 0.21, 31.51], [-4.17, 4.51, 53.32], [-2.33, 5.62, 51.76], [-2.33, 3.45, 50.2], [-4.17, 4.54, 47.11], [-2.32, 5.64, 45.54], [-2.32, 3.47, 43.97], [-4.17, 4.54, 40.86], [-2.32, 5.64, 39.29], [-2.32, 3.47, 37.72], [-4.17, 4.57, 34.61], [-2.33, 5.66, 33.04], [-2.33, 3.49, 31.5], [-2.33, 1.25, 53.32], [-0.48, 2.36, 51.76], [-0.48, 0.18, 50.2], [-2.32, 1.27, 47.11], [-0.48, 2.37, 45.54], [-0.48, 0.21, 43.97], [-2.32, 1.27, 40.86], [-0.48, 2.37, 39.29], [-0.48, 0.21, 37.72], [-2.33, 1.3, 34.6], [-0.48, 2.4, 33.05], [-0.47, 0.23, 31.47], [-7.86, 4.51, 53.32], [-6.02, 5.62, 51.76], [-6.02, 3.45, 50.2], [-7.86, 4.54, 47.11], [-6.02, 5.64, 45.54], [-6.02, 3.47, 43.97], [-7.86, 4.54, 40.86], [-6.02, 5.64, 39.29], [-6.02, 3.47, 37.72], [-7.85, 4.55, 34.63], [-6.02, 5.65, 33.06], [-6.03, 3.5, 31.5], [-6.02, 1.25, 53.32], [-4.18, 2.36, 51.76], [-4.18, 0.18, 50.2], [-6.02, 1.27, 47.11], [-4.17, 2.37, 45.54], [-4.17, 0.21, 43.97], [-6.02, 1.27, 40.86], [-4.17, 2.37, 39.29], [-4.17, 0.21, 37.72], [-6.01, 1.3, 34.62], [-4.18, 2.4, 33.06], [-4.18, 0.23, 31.47], [-11.56, 4.51, 53.32], [-9.71, 5.62, 51.76], [-9.71, 3.45, 50.2], [-11.55, 4.54, 47.11], [-9.71, 5.64, 45.54], [-9.71, 3.47, 43.97], [-11.55, 4.54, 40.86], [-9.71, 5.64, 39.29], [-9.71, 3.47, 37.72], [-11.55, 4.54, 34.64], [-9.71, 5.63, 33.08], [-9.71, 3.48, 31.5], [-9.71, 1.25, 53.32], [-7.87, 2.36, 51.76], [-7.87, 0.18, 50.2], [-9.71, 1.27, 47.11], [-7.86, 2.37, 45.54], [-7.86, 0.21, 43.97], [-9.71, 1.27, 40.86], [-7.86, 2.37, 39.29], [-7.86, 0.21, 37.72], [-9.71, 1.29, 34.63], [-7.87, 2.39, 33.08], [-7.88, 0.22, 31.51], [-13.4, 1.25, 53.32], [-11.56, 2.36, 51.76], [-11.56, 0.18, 50.2], [-13.4, 1.27, 47.11], [-11.55, 2.37, 45.54], [-11.55, 0.21, 43.97], [-13.4, 1.27, 40.86], [-11.55, 2.37, 39.29], [-11.55, 0.21, 37.72], [-13.4, 1.29, 34.63], [-11.56, 2.38, 33.08], [-11.56, 0.2, 31.53]], "relaxed_positions_A": [[-11.54, 3.73, 7.96], [-13.85, 5.04, 7.16], [-13.85, 6.46, 9.58], [-11.54, 1.58, 9.7], [-11.54, 3.26, 11.97], [-13.85, 4.9, 11.97], [-13.85, 6.53, 14.27], [-11.54, 1.63, 14.27], [-11.54, 3.26, 16.58], [-13.85, 4.9, 16.58], [-13.85, 0.0, 18.89], [-11.54, 1.63, 18.89], [-11.54, 3.26, 21.2], [-13.85, 4.9, 21.2], [-13.85, 0.0, 23.5], [-11.54, 1.63, 23.5], [-11.54, 3.21, 25.86], [-13.85, 4.85, 25.78], [-13.84, 0.45, 27.55], [-11.54, 1.81, 28.28], [-6.93, 3.73, 7.96], [-9.23, 5.04, 7.16], [-9.23, 6.46, 9.58], [-6.93, 1.58, 9.7], [-6.92, 3.26, 11.97], [-9.23, 4.9, 11.97], [-9.23, 6.53, 14.27], [-6.92, 1.63, 14.27], [-6.92, 3.26, 16.58], [-9.23, 4.9, 16.58], [-9.23, 0.0, 18.89], [-6.92, 1.63, 18.89], [-6.92, 3.26, 21.2], [-9.23, 4.9, 21.2], [-9.23, 0.0, 23.5], [-6.92, 1.63, 23.5], [-6.92, 3.2, 25.87], [-9.23, 4.85, 25.78], [-9.24, 0.45, 27.55], [-6.93, 1.78, 28.28], [-2.31, 3.73, 7.96], [-4.62, 5.04, 7.16], [-4.62, 6.46, 9.58], [-2.31, 1.58, 9.7], [-2.31, 3.26, 11.97], [-4.62, 4.9, 11.97], [-4.62, 6.53, 14.27], [-2.31, 1.63, 14.27], [-2.31, 3.26, 16.58], [-4.62, 4.9, 16.58], [-4.62, 0.0, 18.89], [-2.31, 1.63, 18.89], [-2.31, 3.26, 21.2], [-4.62, 4.9, 21.2], [-4.62, 0.0, 23.5], [-2.31, 1.63, 23.5], [-2.31, 3.19, 25.88], [-4.61, 4.85, 25.77], [-4.63, 0.42, 27.58], [-2.31, 1.75, 28.27], [-16.16, 3.73, 7.96], [-0.0, 5.04, 7.16], [-0.0, 6.46, 9.58], [-16.16, 1.58, 9.7], [-16.15, 3.26, 11.97], [0.0, 4.9, 11.97], [-18.46, 6.53, 14.27], [-16.15, 1.63, 14.27], [-16.15, 3.26, 16.58], [-18.46, 4.9, 16.58], [0.0, 0.0, 18.89], [-16.15, 1.63, 18.89], [-16.15, 3.26, 21.2], [0.0, 4.9, 21.2], [0.0, 0.0, 23.5], [-16.15, 1.63, 23.5], [-16.16, 3.2, 25.87], [-0.0, 4.85, 25.77], [-18.45, 0.42, 27.57], [-16.15, 1.78, 28.28], [-15.25, 4.49, 53.34], [-13.41, 5.6, 51.78], [-13.41, 3.43, 50.22], [-15.25, 4.52, 47.13], [-13.4, 5.62, 45.56], [-13.4, 3.45, 43.99], [-15.25, 4.52, 40.88], [-13.4, 5.62, 39.31], [-13.4, 3.45, 37.74], [-15.26, 4.54, 34.66], [-13.41, 5.64, 33.1], [-13.4, 3.48, 31.51], [-0.48, 4.49, 53.34], [-17.1, 5.6, 51.78], [-17.1, 3.43, 50.22], [-0.48, 4.52, 47.13], [-17.09, 5.62, 45.56], [-17.09, 3.45, 43.99], [-0.48, 4.52, 40.88], [-17.09, 5.62, 39.31], [-17.09, 3.45, 37.74], [-0.49, 4.57, 34.64], [-17.1, 5.65, 33.08], [-17.09, 3.49, 31.51], [-17.1, 1.23, 53.34], [-15.25, 2.34, 51.78], [-15.25, 0.16, 50.22], [-17.09, 1.26, 47.13], [-15.25, 2.35, 45.56], [-15.25, 0.19, 43.99], [-17.09, 1.26, 40.88], [-15.25, 2.35, 39.31], [-15.25, 0.19, 37.74], [-17.11, 1.29, 34.64], [-15.25, 2.39, 33.08], [-15.24, 0.21, 31.52], [-4.17, 4.49, 53.34], [-2.33, 5.6, 51.78], [-2.33, 3.43, 50.22], [-4.17, 4.52, 47.13], [-2.33, 5.62, 45.56], [-2.33, 3.45, 43.99], [-4.17, 4.52, 40.88], [-2.33, 5.62, 39.31], [-2.33, 3.45, 37.74], [-4.17, 4.57, 34.64], [-2.33, 5.66, 33.06], [-2.33, 3.5, 31.51], [-2.33, 1.23, 53.34], [-0.49, 2.34, 51.78], [-0.48, 0.16, 50.22], [-2.33, 1.26, 47.13], [-0.48, 2.35, 45.56], [-0.48, 0.19, 43.99], [-2.33, 1.26, 40.88], [-0.48, 2.35, 39.31], [-0.48, 0.19, 37.74], [-2.33, 1.3, 34.63], [-0.48, 2.4, 33.07], [-0.47, 0.23, 31.49], [-7.86, 4.49, 53.34], [-6.02, 5.6, 51.78], [-6.02, 3.43, 50.22], [-7.86, 4.52, 47.13], [-6.02, 5.62, 45.56], [-6.02, 3.45, 43.99], [-7.86, 4.52, 40.88], [-6.02, 5.62, 39.31], [-6.02, 3.45, 37.74], [-7.86, 4.55, 34.66], [-6.02, 5.65, 33.08], [-6.03, 3.49, 31.51], [-6.02, 1.23, 53.34], [-4.18, 2.34, 51.78], [-4.18, 0.16, 50.22], [-6.02, 1.26, 47.13], [-4.17, 2.35, 45.56], [-4.17, 0.19, 43.99], [-6.02, 1.26, 40.88], [-4.17, 2.35, 39.31], [-4.17, 0.19, 37.74], [-6.01, 1.29, 34.64], [-4.17, 2.41, 33.07], [-4.19, 0.23, 31.49], [-11.56, 4.49, 53.34], [-9.72, 5.6, 51.78], [-9.72, 3.43, 50.22], [-11.56, 4.52, 47.13], [-9.71, 5.62, 45.56], [-9.71, 3.45, 43.99], [-11.56, 4.52, 40.88], [-9.71, 5.62, 39.31], [-9.71, 3.45, 37.74], [-11.56, 4.53, 34.67], [-9.71, 5.64, 33.1], [-9.72, 3.48, 31.51], [-9.71, 1.23, 53.34], [-7.87, 2.34, 51.78], [-7.87, 0.16, 50.22], [-9.71, 1.26, 47.13], [-7.86, 2.35, 45.56], [-7.86, 0.19, 43.99], [-9.71, 1.26, 40.88], [-7.86, 2.35, 39.31], [-7.86, 0.19, 37.74], [-9.71, 1.29, 34.66], [-7.87, 2.39, 33.09], [-7.88, 0.21, 31.52], [-13.4, 1.23, 53.34], [-11.56, 2.34, 51.78], [-11.56, 0.16, 50.22], [-13.4, 1.26, 47.13], [-11.56, 2.35, 45.56], [-11.56, 0.19, 43.99], [-13.4, 1.26, 40.88], [-11.56, 2.35, 39.31], [-11.56, 0.19, 37.74], [-13.41, 1.29, 34.66], [-11.56, 2.37, 33.09], [-11.56, 0.2, 31.54]], "largest_force_eV_per_A": 0.02}, "run_times": ["structure search with the learned potential PET-MAD and D3 (200 atoms): 265 s on 16 vCPUs (AMD EPYC).", "r²SCAN+rVV10 potentials and edges of a bulk crystal in our DFT code, 2 runs (2 to 3 atoms): 3 to 4 s each on 16 vCPUs (AMD EPYC).", "HSE06 band edges of a bulk crystal in our DFT code, 2 runs (2 to 3 atoms): 6 to 9 s each on 16 vCPUs (AMD EPYC).", "r²SCAN+rVV10 relaxation of a slab in our DFT code (200 atoms): 1,548 s on 60 vCPUs (Intel Xeon).", "r²SCAN+rVV10 single point of a slab in our DFT code (200 atoms): 713 s on 60 vCPUs (Intel Xeon).", "r²SCAN+rVV10 relaxation of a slab in our DFT code, 2 runs (80 to 120 atoms): 156 to 161 s each on 16 vCPUs (Intel Xeon).", "r²SCAN+rVV10 single point of a slab in our DFT code, 2 runs (80 to 120 atoms): 131 to 306 s each on 16 vCPUs (Intel Xeon)."]}